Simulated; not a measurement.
{"subject": "Segregation of Ga to the (10-12)[1-210] symmetric tilt boundary of Ru (hcp)", "series": ["Guests at the (10-12)[1-210] symmetric tilt boundary of Ru (hcp), in which the guest changes", "Ga at the grain boundaries of Ru (hcp), in which the boundary changes", "Ga at the (10-12)[1-210] symmetric tilt boundary of hcp metals, in which the host changes"], "method": "Plane-wave PAW r²SCAN, at a cutoff of 450 eV, with no spin–orbit coupling, zero-point energy or entropy. The periodic cell has 128 sites and one guest for every 0.69 nm² of the boundary, 8.3 Å from its images. Its size is fixed, and its second boundary, whose atoms are held, is 12.7 Å away. The learned potential PET-MAD proposed forms at the boundary from 21 starts. r²SCAN relaxed 6 of those forms, mostly the likeliest to be lowest. The perfect crystal, in a cell of 96 sites, was searched likewise. The starts had the guest both on sites and in holes, and an atom that it replaces goes to the perfect crystal. A guest beside a vacancy wasn't tried, and a large one may lie lower there. Relaxations ran to 0.015 eV/Å, looser than the program's default, on 6 k-points with a Gaussian smearing of 0.25 eV. Each energy is a single point on 36 k-points, at a smearing of 0.15 eV, with a search for lower electronic states, extrapolated to no smearing. In those the program solves a few k-points and interpolates to the rest, which isn't its default, and the search's trials take a coarser mesh. The other cells' meshes are about as dense. The other methods are such single points on r²SCAN's lowest structures, scaled to their own volume of Ru: PBEsol (360 eV, lengths × 0.9954) and RPBE (360 eV, lengths × 1.0116). Neighbours are an element's atoms up to 1.25 times as far as its nearest. A segregation energy is a form's energy less that of the guest's lowest form in the perfect crystal, so a negative one means that the boundary binds it. Whether the guest would dissolve or precipitate isn't tested.", "known_errors": "In our tests on 14 cases in metals, twice the area moved the lowest segregation energy by 0.04 eV on average (6% of the mean size, and at most 0.20 eV), and the change in the work of separation by 0.05 eV on average (5% of the mean size, and at most 0.39 eV). Harder searches on other potentials found a form over 0.05 eV lower, in the bulk or at the boundary, in none of 40 random cases, and on the faces in 1 of 40.", "lab_check": "This sort missed its lab check, of segregation energies in metals. Differences between guests' enthalpies in one metal were off by 0.43 eV, or 139% of their measured size. The median of three of our higher-energy boundaries stood for a polycrystal. Ours is the lowest site's energy at 0 K, while a measurement is made hot, and averages over many sites.", "clean_boundary": {"method": "r²SCAN", "crystal": "hcp", "disorientation_deg": 84.59, "energy_J_m2": 0.97, "excess_volume_A": 0.09, "work_of_separation_J_m2": 5.69, "roomiest_hole_radius_A": 1.89, "roomiest_hole_radius_in_the_bulk_A": 1.89, "repeat_in_coincidence_cells": 1, "found_by": "A search of 2,447 trials on interatomic potentials, ranked by the learned PET-MAD, varied the grains' slide, the boundary's number of atoms and its repeat, at the crystal's composition. r²SCAN relaxed the lowest candidates, and this is the lowest of those that ended soundly, or the simplest that ties with it."}, "in_the_perfect_crystal": [{"form": "in place of Ru", "r²SCAN": {"site_without_the_guest": {"neighbours": "12 Ru at a mean 2.67 Å", "Voronoi_volume_A3": 13.5}, "guest_to_neighbours_A": {"Ru": [2.67, 2.67, 2.67, 2.67, 2.67, 2.67, 2.73, 2.73, 2.73, 2.73, 2.73, 2.73]}, "guest_Voronoi_volume_A3": 13.9, "largest_move_of_the_host_A": 0.03, "guest_Bader_charge_e": 0.44}}], "at_the_boundary": [{"form": "in place of Ru, on the plane (the tightest site)", "such_places_per_nm2": 5.84, "r²SCAN": {"site_without_the_guest": {"neighbours": "11 Ru at a mean 2.61 Å", "Voronoi_volume_A3": 12.9}, "guest_to_neighbours_A": {"Ru": [2.55, 2.55, 2.55, 2.55, 2.61, 2.61, 2.61, 2.61, 2.67, 2.77, 2.77]}, "guest_Voronoi_volume_A3": 13.1, "largest_move_of_the_host_A": 0.07, "guest_Bader_charge_e": 0.42, "segregation_energy_eV": -0.64}}, {"form": "in place of Ru, 1.9 Å from the plane", "such_places_per_nm2": 11.68, "r²SCAN": {"site_without_the_guest": {"neighbours": "12 Ru at a mean 2.69 Å", "Voronoi_volume_A3": 13.6}, "guest_to_neighbours_A": {"Ru": [2.54, 2.54, 2.59, 2.59, 2.6, 2.71, 2.71, 2.72, 2.72, 2.91, 2.99, 2.99]}, "guest_Voronoi_volume_A3": 14.0, "largest_move_of_the_host_A": 0.08, "guest_Bader_charge_e": 0.43}}, {"form": "in place of Ru, 1.3 Å from the plane", "such_places_per_nm2": 11.68, "r²SCAN": {"site_without_the_guest": {"neighbours": "12 Ru at a mean 2.68 Å", "Voronoi_volume_A3": 13.6}, "guest_to_neighbours_A": {"Ru": [2.62, 2.62, 2.66, 2.66, 2.69, 2.72, 2.72, 2.73, 2.74, 2.75, 2.75, 2.91]}, "guest_Voronoi_volume_A3": 14.0, "largest_move_of_the_host_A": 0.1, "guest_Bader_charge_e": 0.43}}, {"form": "in place of Ru, 2.9 Å from the plane", "such_places_per_nm2": 11.68, "r²SCAN": {"site_without_the_guest": {"neighbours": "12 Ru at a mean 2.68 Å", "Voronoi_volume_A3": 13.6}, "guest_to_neighbours_A": {"Ru": [2.6, 2.6, 2.65, 2.66, 2.66, 2.66, 2.67, 2.74, 2.74, 2.77, 2.77, 3.06]}, "guest_Voronoi_volume_A3": 14.0, "largest_move_of_the_host_A": 0.12, "guest_Bader_charge_e": 0.43}}, {"form": "in place of Ru, 3.4 Å from the plane", "such_places_per_nm2": 11.68, "r²SCAN": {"site_without_the_guest": {"neighbours": "12 Ru at a mean 2.68 Å", "Voronoi_volume_A3": 13.6}, "guest_to_neighbours_A": {"Ru": [2.64, 2.68, 2.68, 2.69, 2.7, 2.7, 2.72, 2.72, 2.73, 2.73, 2.74, 2.74]}, "guest_Voronoi_volume_A3": 14.0, "largest_move_of_the_host_A": 0.06, "guest_Bader_charge_e": 0.45}}, {"form": "in place of Ru, on the plane (the roomiest site)", "such_places_per_nm2": 5.84, "r²SCAN": {"site_without_the_guest": {"neighbours": "13 Ru at a mean 2.79 Å", "Voronoi_volume_A3": 14.8}, "guest_to_neighbours_A": {"Ru": [2.59, 2.68, 2.68, 2.71, 2.71, 2.71, 2.72, 2.96, 2.96, 2.96, 2.96, 2.98, 2.98]}, "guest_Voronoi_volume_A3": 15.2, "largest_move_of_the_host_A": 0.07, "guest_Bader_charge_e": 0.44}}], "lowest_form": {"segregation_energy_eV": {"r²SCAN": -0.64, "PBEsol": -0.66, "RPBE": -0.56}, "agreement": "The methods agree on the sign. In r²SCAN, PBEsol and RPBE the boundary binds the guest. They span 0.10 eV, or 15% of the largest."}, "cohesion": {"method": "The cell is parted at the weakest cut that was found for the clean boundary (others may be as weak) by 13 Å of vacuum, with a dipole correction, and relaxed. The change in the work of separation is the guest's energy on the faces less that in its lowest form at the boundary (Rice and Wang's measure), so a positive one strengthens it and a negative one embrittles it. This is ideal brittle parting, with no plasticity, and it matters only as far as the guest gathers there. r²SCAN relaxed 4 of the potential's forms on the faces.", "lab_check": "This sort passed its lab check, of the sign of a guest's effect on cohesion in metals. Most of those measurements are loose, and the size of the change is unchecked.", "with_the_guest_in_its_lowest_form_on_or_just_under_either_face": {"form": "added, 0.5 Å beyond the outermost plane of a face", "r²SCAN": {"guest_to_neighbours_A": {"Ru": [2.57, 2.57, 2.6, 2.6, 2.64]}, "largest_move_of_the_host_A": 0.06, "guest_Bader_charge_e": 0.24, "change_in_work_function_eV": -0.04, "segregation_energy_eV": -1.8}, "change_in_work_of_separation_eV_per_guest": {"r²SCAN": -1.16, "PBEsol": -1.24, "RPBE": -1.14}, "at_this_coverage": {"r²SCAN": {"J_m2": -0.27, "percent_of_the_clean_work": -4.8}}, "agreement": "The methods agree on the sign. In r²SCAN, PBEsol and RPBE it lowers the work of separation of the boundary. They span 0.10 eV, or 8% of the largest."}, "with_the_guest_left_where_that_cut_finds_it": {"form": "in place of Ru, 0.8 Å beneath the outermost plane of a face, though open to the vacuum", "r²SCAN": {"site_without_the_guest": {"neighbours": "9 Ru at a mean 2.64 Å"}, "guest_to_neighbours_A": {"Ru": [2.61, 2.61, 2.67, 2.73, 2.73, 2.74, 2.74, 2.82, 2.83]}, "largest_move_of_the_host_A": 0.05, "guest_Bader_charge_e": 0.33, "change_in_work_function_eV": -0.07, "segregation_energy_eV": -1.19}, "change_in_work_of_separation_eV_per_guest": {"r²SCAN": -0.55, "PBEsol": -0.59, "RPBE": -0.58}, "at_this_coverage": {"r²SCAN": {"J_m2": -0.13, "percent_of_the_clean_work": -2.3}}, "agreement": "The methods agree on the sign. In r²SCAN, PBEsol and RPBE it lowers the work of this parting, which isn't the easiest. They span 0.04 eV, or 7% of the largest."}}, "structure": {"about": "The lowest form at the boundary, relaxed in r²SCAN, in Å, from the guest outwards. The boundary is normal to z.", "cell": [[5.408, 6.333, 0.0], [-5.408, 6.333, 0.0], [0.0, 0.0, 25.388]], "atoms": "Ga 0.00 0.00 0.00; Ru 1.35 0.95 -1.94; Ru -1.35 0.95 1.94; Ru 1.35 0.95 1.94; Ru -1.35 0.95 -1.94; Ru 1.36 -1.79 -1.33; Ru -1.36 -1.79 -1.33; Ru 1.36 -1.79 1.33; Ru -1.36 -1.79 1.32; Ru 0.00 2.67 0.00; Ru -2.77 0.07 0.00; Ru 2.77 0.07 0.00; Ru 0.00 -0.80 3.42; Ru 0.00 -0.80 -3.42; Ru 0.00 -3.67 0.00; Ru -2.69 2.66 0.00; Ru 2.69 2.66 0.00; Ru 0.00 2.93 -2.90; Ru 0.00 2.94 2.90; Ru 2.70 -0.81 3.43; Ru -2.70 -0.81 3.43; Ru 2.70 -0.81 -3.44; Ru -2.70 -0.81 -3.44; Ru 0.00 -3.38 -2.92; Ru 0.00 -3.38 2.92; Ru 4.06 0.96 -1.96; Ru 4.07 0.96 1.96; Ru -4.07 0.96 -1.96; Ru -4.07 0.96 1.96; Ru 1.35 1.19 4.52; Ru -1.35 1.19 4.52; Ru 1.35 1.19 -4.52; Ru -1.35 1.19 -4.52; Ru -1.35 4.56 1.31; Ru 1.35 4.56 1.31; Ru -1.35 4.56 -1.31; Ru 1.35 4.56 -1.31; Ru 2.71 2.95 -2.90; Ru -2.71 2.95 -2.90; Ru -2.71 2.95 2.90; Ru 2.71 2.95 2.91; Ru 1.35 -2.55 5.02; Ru -1.36 -2.55 5.03; Ru 1.35 -2.56 -5.03; Ru -1.36 -2.56 -5.03; Ru 0.00 -0.55 -6.06; Ru 0.00 -0.55 6.06; Ru 4.05 1.18 4.53; Ru 4.05 1.18 -4.53; Ru -4.06 1.18 -4.53; Ru -4.06 1.18 4.53; Ru 0.00 -6.26 0.00; Ru 1.35 3.77 -5.02; Ru 1.35 3.77 5.02; Ru -1.35 3.77 -5.02; Ru -1.35 3.78 5.02; Ru 0.00 5.52 3.44; Ru 0.00 5.52 -3.45; Ru 2.70 -0.54 -6.07; Ru 2.70 -0.54 6.07; Ru -2.71 -0.54 -6.07; Ru -2.71 -0.54 6.07; Ru 0.00 2.05 6.60; Ru 0.00 2.05 -6.60; Ru 2.70 2.06 6.61; Ru -2.70 2.06 6.61; Ru 2.70 2.06 -6.62; Ru -2.71 2.06 -6.62; Ru 0.00 -4.28 6.62; Ru 0.00 -4.28 -6.62; Ru 1.35 -2.27 7.67; Ru 1.35 -2.26 -7.67; Ru -1.35 -2.27 7.67; Ru -1.35 -2.26 -7.67; Ru 1.35 0.33 8.16; Ru -1.35 0.33 8.16; Ru 1.35 0.32 -8.16; Ru -1.35 0.32 -8.16; Ru 0.00 5.78 -6.07; Ru 0.00 5.78 6.07; Ru 1.35 4.07 7.67; Ru -1.35 4.07 7.67; Ru 1.35 4.07 -7.67; Ru -1.35 4.07 -7.67; Ru 4.05 0.33 8.16; Ru 4.05 0.33 -8.16; Ru -4.06 0.33 8.16; Ru -4.06 0.33 -8.16; Ru 0.00 2.32 -9.25; Ru 0.00 2.32 9.25; Ru 0.00 -1.44 9.77; Ru 0.00 -1.44 -9.77; Ru 2.70 2.32 -9.25; Ru 2.70 2.32 9.25; Ru -2.71 2.32 -9.25; Ru -2.71 2.32 9.25; Ru 0.00 -4.02 -9.25; Ru 0.00 -4.02 9.25; Ru 2.70 -1.44 9.77; Ru -2.71 -1.44 9.77; Ru 2.70 -1.44 -9.77; Ru -2.71 -1.44 -9.77; Ru 1.35 0.56 10.74; Ru 1.35 0.56 -10.74; Ru -1.35 0.56 10.74; Ru -1.35 0.56 -10.74; Ru 0.00 4.90 9.77; Ru 0.00 4.90 -9.77; Ru 4.05 0.56 10.74; Ru 4.05 0.56 -10.74; Ru -4.06 0.56 10.74; Ru -4.06 0.56 -10.74; Ru 1.35 -3.04 11.38; Ru 1.35 -3.04 -11.39; Ru -1.35 -3.04 11.38; Ru -1.35 -3.04 -11.39; Ru 1.35 3.29 11.38; Ru -1.35 3.29 11.38; Ru 1.35 3.29 -11.39; Ru -1.35 3.29 -11.39; Ru 0.00 -1.15 12.69; Ru 0.00 1.44 12.69; Ru 2.70 -1.15 12.69; Ru -2.71 -1.15 12.69; Ru 2.70 1.44 12.69; Ru -2.71 1.44 12.69; Ru 0.00 -4.89 12.69; Ru 0.00 5.18 12.69"}, "run_times": ["relaxations with the learned potential PET-MAD, which propose the guest's sites, 3 runs (96 to 128 atoms): 121 to 223 s each on 16 vCPUs (AMD EPYC, Intel Xeon).", "r²SCAN relaxation, 12 runs (96 to 128 atoms): 79 to 651 s each on 8 vCPUs (AMD EPYC, AMD EPYC 9755, Intel Xeon).", "r²SCAN single point, with a search for lower electronic states, in the DFT code, 2 runs (96 atoms): 659 to 4,047 s each on 8 vCPUs (AMD EPYC, Intel Xeon).", "PBEsol stresses of the perfect crystal, for its lattice, in the DFT code (2 atoms): 13 s on 16 vCPUs (AMD EPYC).", "PBEsol single point, with a search for lower electronic states, in the DFT code, 2 runs (96 atoms): 295 to 328 s each on 8 vCPUs (AMD EPYC).", "RPBE stresses of the perfect crystal, for its lattice, in the DFT code (2 atoms): 13 s on 16 vCPUs (AMD EPYC).", "RPBE single point, with a search for lower electronic states, in the DFT code, 2 runs (96 atoms): 255 to 539 s each on 8 vCPUs (AMD EPYC, Intel Xeon).", "r²SCAN single point, with a search for lower electronic states, in the DFT code, 10 runs (128 to 129 atoms): 493 to 1,863 s each on 16 vCPUs (AMD EPYC, AMD EPYC 9755, Intel Xeon).", "PBEsol single point, with a search for lower electronic states, in the DFT code, 3 runs (128 to 129 atoms): 542 to 1,293 s each on 16 vCPUs (Intel Xeon).", "PBEsol single point, with a search for lower electronic states, in the DFT code, 2 runs (128 atoms): 20 to 27 s each on one H200.", "RPBE single point, with a search for lower electronic states, in the DFT code, 3 runs (128 to 129 atoms): 460 to 899 s each on 16 vCPUs (AMD EPYC, Intel Xeon).", "RPBE single point, with a search for lower electronic states, in the DFT code, 2 runs (128 atoms): 20 to 31 s each on one H200.", "r²SCAN relaxation, 5 runs (128 to 129 atoms): 301 to 930 s each on 16 vCPUs (AMD EPYC, Intel Xeon).", "r²SCAN single point, with a search for lower electronic states, in the DFT code (128 atoms): 62 s on one H200."]}